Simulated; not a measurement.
{"formula": "HfPoS", "space_group": "P3m1", "property": "Bader charges", "method": {"name": "r²SCAN+rVV10, with Bader's analysis of the density", "program": "our DFT code", "known_error": "In our tests on over 100 crystals, our DFT code's and VASP's mean charges of an element differed by 0.01 e in the median, and by about 0.3 e at most, in perchlorates, where our DFT code's match a calculation with all the electrons."}, "notes": ["A Bader charge is not an oxidation state: in a salt it's usually smaller, and in an alloy it also counts how the atoms share the space.", "Our own script averages the atoms' charges, and gives any maximum of the density on a bond between two like atoms of a non-metal or metalloid to those atoms.", "Electrons between the atoms, as in an electride, count as an atom's unless the density has a maximum there.", "The values leave out spin–orbit coupling.", "The remaining notes are on the crystal's structure and ground state.", "Nearly all the compounds of Po from which the hull is built are copies of like elements' compounds, so a missing competing phase is likelier than usual."], "values": {"mean_charges_e": {"Hf": 1.92, "Po": -0.71, "S": -1.21}, "mean_basin_volumes_Å3": {"Hf": 14.1, "Po": 38.6, "S": 29.4}}, "structure": {"cell": {"a": 3.821, "c": 6.501}, "sites": [["Hf", "1a", 0, 0, 0], ["Po", "1b", "1/3", "2/3", 0.3068], ["S", "1c", "2/3", "1/3", 0.8057]], "relaxed_in": "r²SCAN+rVV10", "starting_structure": "a guess, made by putting other elements into another crystal's structure, with its cell estimated from like compounds, by learned potentials and a fit to DFT's volumes"}, "ground_state": {"method": "r²SCAN+rVV10", "program": "our DFT code", "energy_above_hull_meV_per_atom": 21, "magnetic_order": "none"}, "notes_on_the_results": {"notes": ["The remaining notes are on the crystal's structure and ground state.", "Spin–orbit coupling takes the ground state's density of states at the Fermi level from 0.27 to 0.33 per eV per atom."]}, "run_times": {"this_property": ["Our DFT code, r²SCAN+rVV10 single point with Bader charges (3 atoms, 2,890 k-points): 53 s on 4 vCPUs (Intel Xeon)."]}}